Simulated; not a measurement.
{"formula": "Ba2Ti7O16", "space_group": "R-3", "property": "infrared spectrum", "method": {"name": "r²SCAN, from the harmonic vibrations at Γ and the Born charges", "program": "dft", "known_error": "In our tests of r²SCAN on 200 measured infrared and Raman lines of 41 crystals, half of the frequencies were within 1.6% and nine in ten within 7%, soft ones worst, but no intensity was compared with a measurement."}, "notes": ["By symmetry, the optical modes are 12Ag + 12Eg, seen in Raman spectra alone; and 12Au + 12Eu, seen in infrared spectra alone.", "Only a few kinds of bond are examined in naming a mode's motion, so it may also stretch others.", "The lines are at their harmonic, transverse frequencies, and a negative one is imaginary. Stability away from Γ wasn't calculated. Intensities are areas, averaged over directions and for a mole of the formula as it's written. A relative one has the largest as 100, and is null where symmetry forbids the line. Brackets give the direction of the field that is absorbed. Only the main shares of the kinetic energy are given.", "The remaining notes are on the crystal's structure and ground state.", "The gap in r²SCAN is typically 20 to 30% too narrow, by our tests."], "caution": "Some of these results are doubtful; see the notes after them.", "values": {"infrared_active_lines": 24, "strongest_line_cm-1": null, "as_calculated_for_the_unstable_structure": {"strongest_line_cm-1": 259, "its_intensity_km_per_mol": 7121, "total_intensity_km_per_mol": 44921, "highest_polar_longitudinal_frequency_cm-1": 744, "lines": [{"frequency_cm-1": -57, "symmetry": "Au (∥ c)", "relative_intensity": 78, "raman_active": false, "kinetic_energy": "Ti 73%, O 17%", "motion": "stretches Ti–O"}, {"frequency_cm-1": 89, "symmetry": "Eu (⊥ c)", "relative_intensity": 85, "raman_active": false, "kinetic_energy": "Ti 76%, O 22%", "motion": "stretches Ti–O"}, {"frequency_cm-1": 117, "symmetry": "Eu (⊥ c)", "relative_intensity": 2, "raman_active": false, "kinetic_energy": "Ba 56%, Ti 30%"}, {"frequency_cm-1": 120, "symmetry": "Ag", "relative_intensity": null, "raman_active": true, "kinetic_energy": "Ba 83%"}, {"frequency_cm-1": 138, "symmetry": "Eg", "relative_intensity": null, "raman_active": true, "kinetic_energy": "Ba 85%"}, {"frequency_cm-1": 159, "symmetry": "Eg", "relative_intensity": null, "raman_active": true, "kinetic_energy": "Ti 83%"}, {"frequency_cm-1": 171, "symmetry": "Ag", "relative_intensity": null, "raman_active": true, "kinetic_energy": "Ti 63%, O 26%", "motion": "stretches Ti–O"}, {"frequency_cm-1": 178, "symmetry": "Au (∥ c)", "relative_intensity": 35, "raman_active": false, "kinetic_energy": "Ti 57%, O 35%", "motion": "stretches Ti–O"}, {"frequency_cm-1": 181, "symmetry": "Eg", "relative_intensity": null, "raman_active": true, "kinetic_energy": "O 59%, Ti 37%"}, {"frequency_cm-1": 200, "symmetry": "Eu (⊥ c)", "relative_intensity": 52, "raman_active": false, "kinetic_energy": "O 71%, Ti 26%", "motion": "stretches Ti–O"}, {"frequency_cm-1": 204, "symmetry": "Au (∥ c)", "relative_intensity": 90, "raman_active": false, "kinetic_energy": "O 49%, Ba 48%"}, {"frequency_cm-1": 234, "symmetry": "Eg", "relative_intensity": null, "raman_active": true, "kinetic_energy": "Ti 71%, O 25%"}, {"frequency_cm-1": 259, "symmetry": "Eu (⊥ c)", "relative_intensity": 100, "raman_active": false, "kinetic_energy": "O 51%, Ti 48%", "motion": "stretches Ti–O"}, {"frequency_cm-1": 261, "symmetry": "Ag", "relative_intensity": null, "raman_active": true, "kinetic_energy": "O 94%"}, {"frequency_cm-1": 276, "symmetry": "Au (∥ c)", "relative_intensity": 5, "raman_active": false, "kinetic_energy": "O 78%, Ti 22%"}, {"frequency_cm-1": 276, "symmetry": "Eu (⊥ c)", "relative_intensity": 78, "raman_active": false, "kinetic_energy": "O 49%, Ti 45%"}, {"frequency_cm-1": 292, "symmetry": "Ag", "relative_intensity": null, "raman_active": true, "kinetic_energy": "Ti 51%, O 46%"}, {"frequency_cm-1": 315, "symmetry": "Eg", "relative_intensity": null, "raman_active": true, "kinetic_energy": "O 74%, Ti 24%"}, {"frequency_cm-1": 319, "symmetry": "Au (∥ c)", "relative_intensity": 3, "raman_active": false, "kinetic_energy": "Ti 58%, O 42%"}, {"frequency_cm-1": 329, "symmetry": "Ag", "relative_intensity": null, "raman_active": true, "kinetic_energy": "O 72%, Ti 26%"}, {"frequency_cm-1": 331, "symmetry": "Eu (⊥ c)", "relative_intensity": 7, "raman_active": false, "kinetic_energy": "O 71%, Ti 28%"}, {"frequency_cm-1": 333, "symmetry": "Eg", "relative_intensity": null, "raman_active": true, "kinetic_energy": "O 88%"}, {"frequency_cm-1": 341, "symmetry": "Au (∥ c)", "relative_intensity": 9, "raman_active": false, "kinetic_energy": "O 86%"}, {"frequency_cm-1": 352, "symmetry": "Ag", "relative_intensity": null, "raman_active": true, "kinetic_energy": "O 56%, Ti 43%"}, {"frequency_cm-1": 361, "symmetry": "Au (∥ c)", "relative_intensity": 31, "raman_active": false, "kinetic_energy": "Ti 57%, O 42%"}, {"frequency_cm-1": 366, "symmetry": "Eu (⊥ c)", "relative_intensity": 6, "raman_active": false, "kinetic_energy": "O 78%, Ti 22%"}, {"frequency_cm-1": 389, "symmetry": "Eg", "relative_intensity": null, "raman_active": true, "kinetic_energy": "O 83%, Ti 16%"}, {"frequency_cm-1": 402, "symmetry": "Eg", "relative_intensity": null, "raman_active": true, "kinetic_energy": "O 77%, Ti 23%", "motion": "stretches Ti–O"}, {"frequency_cm-1": 410, "symmetry": "Eu (⊥ c)", "relative_intensity": 3, "raman_active": false, "kinetic_energy": "O 67%, Ti 33%"}, {"frequency_cm-1": 420, "symmetry": "Ag", "relative_intensity": null, "raman_active": true, "kinetic_energy": "O 84%, Ti 16%"}, {"frequency_cm-1": 437, "symmetry": "Ag", "relative_intensity": null, "raman_active": true, "kinetic_energy": "O 60%, Ti 40%"}, {"frequency_cm-1": 450, "symmetry": "Au (∥ c)", "relative_intensity": 6, "raman_active": false, "kinetic_energy": "O 73%, Ti 27%"}, {"frequency_cm-1": 462, "symmetry": "Au (∥ c)", "relative_intensity": 0, "raman_active": false, "kinetic_energy": "O 94%"}, {"frequency_cm-1": 467, "symmetry": "Eu (⊥ c)", "relative_intensity": 14, "raman_active": false, "kinetic_energy": "O 72%, Ti 28%", "motion": "stretches Ti–O"}, {"frequency_cm-1": 468, "symmetry": "Eg", "relative_intensity": null, "raman_active": true, "kinetic_energy": "O 90%", "motion": "stretches Ti–O"}, {"frequency_cm-1": 478, "symmetry": "Au (∥ c)", "relative_intensity": 3, "raman_active": false, "kinetic_energy": "O 80%, Ti 20%"}, {"frequency_cm-1": 488, "symmetry": "Eg", "relative_intensity": null, "raman_active": true, "kinetic_energy": "O 90%", "motion": "stretches Ti–O"}, {"frequency_cm-1": 498, "symmetry": "Eu (⊥ c)", "relative_intensity": 6, "raman_active": false, "kinetic_energy": "O 80%, Ti 20%", "motion": "stretches Ti–O"}, {"frequency_cm-1": 516, "symmetry": "Au (∥ c)", "relative_intensity": 1, "raman_active": false, "kinetic_energy": "O 93%"}, {"frequency_cm-1": 522, "symmetry": "Ag", "relative_intensity": null, "raman_active": true, "kinetic_energy": "O 94%"}, {"frequency_cm-1": 549, "symmetry": "Ag", "relative_intensity": null, "raman_active": true, "kinetic_energy": "O 74%, Ti 26%"}, {"frequency_cm-1": 574, "symmetry": "Eg", "relative_intensity": null, "raman_active": true, "kinetic_energy": "O 97%", "motion": "stretches Ti–O"}, {"frequency_cm-1": 578, "symmetry": "Eu (⊥ c)", "relative_intensity": 14, "raman_active": false, "kinetic_energy": "O 96%", "motion": "stretches Ti–O"}, {"frequency_cm-1": 598, "symmetry": "Ag", "relative_intensity": null, "raman_active": true, "kinetic_energy": "O 97%", "motion": "stretches Ti–O"}, {"frequency_cm-1": 661, "symmetry": "Au (∥ c)", "relative_intensity": 0, "raman_active": false, "kinetic_energy": "O 81%, Ti 18%", "motion": "stretches Ti–O"}, {"frequency_cm-1": 687, "symmetry": "Eu (⊥ c)", "relative_intensity": 2, "raman_active": false, "kinetic_energy": "O 99%", "motion": "stretches Ti–O"}, {"frequency_cm-1": 723, "symmetry": "Eg", "relative_intensity": null, "raman_active": true, "kinetic_energy": "O 100%", "motion": "stretches Ti–O"}, {"frequency_cm-1": 763, "symmetry": "Ag", "relative_intensity": null, "raman_active": true, "kinetic_energy": "O 90%", "motion": "stretches Ti–O"}]}}, "structure": {"cell": {"a": 6.168, "c": 25.366}, "sites": [["Ba", "6c", 0, 0, 0.3337], ["Ti", "3a", 0, 0, 0], ["Ti", "18f", 0.0021, 0.3681, 0.8818], ["O", "6c", 0, 0, 0.2301], ["O", "6c", 0, 0, 0.436], ["O", "18f", 0.0057, 0.2589, 0.9526], ["O", "18f", 0.0161, 0.2803, 0.138]], "relaxed_in": "r²SCAN", "starting_structure": "a guess, made by putting other elements into a known structure and scaling its cell"}, "ground_state": {"method": "r²SCAN", "program": "dft", "energy_above_hull_meV_per_atom": 146, "magnetic_order": "none"}, "notes_on_the_results": {"notes": ["The second strongest line, at 204 cm⁻¹, is 90% as strong as the strongest, so a small error could make them change places. No line or strength counts as a value, since the structure is unstable.", "The Born charges, as means over directions and each element's atoms, are 2.86 for Ba, 5.83 for Ti and −2.91 for O. A line's dipole needn't follow from the mean Born charges, since their principal values run from 4.25 to 9.14 for Ti and from −5.77 to −1.70 for O.", "An imaginary frequency means that in r²SCAN the crystal would distort along that vibration. Moving the atoms along the vibration at 57i cm⁻¹ would lower the space group to R3."]}, "run_times": {"this_property": ["r²SCAN DFPT Γ-point phonons, permittivity and Born charges with their ground state (25 atoms, 81 k-points, further k-points of its own for the field's response): 70 s on 16 vCPUs (AMD EPYC)."]}}